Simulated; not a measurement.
{"material": "LiAg2Ge", "structure_type": "space group Fm-3m", "space_group": "Fm-3m (225)", "method": "Plane-wave PAW DFT, on a perfect, fully ordered crystal. r²SCAN, PBEsol and RPBE each relaxed it at 0 K within its space group, and searched its primitive cell for a lower electronic or magnetic state. Each keeps its own lattice. The main method is r²SCAN, whose lattice and moments any further method takes, with no such search. Spin–orbit coupling is left out unless it's named. The values are thermal means at 295 K over the interpolated bands' Fermi surface, of both spins. ρλ is the resistivity times the mean free path if every state has the same path, and at equal specularity and reflection a lower one usually means that walls and grain boundaries cost less. Its mean is that of the mean conductivity. The ballistic conductance is per area of the named plane. Sheets are counted in the double-zone scheme where the space group sticks bands together. These values have no lab check of their own.", "conventional_cell_by_method": {"r²SCAN": {"a_A": 6.363}, "PBEsol": {"a_A": 6.3017}, "RPBE": {"a_A": 6.5238}}, "primitive_cell_in_r²SCAN": {"vectors_A": [[0.0, 3.1815, 3.1815], [3.1815, 0.0, 3.1815], [3.1815, 3.1815, 0.0]], "fractional_sites": [["Li", 0.0, 0.0, 0.0], ["Ag", 0.25, 0.25, 0.25], ["Ag", 0.75, 0.75, 0.75], ["Ge", 0.5, 0.5, 0.5]]}, "doubts": ["Some of these results are doubtful; see the notes after them."], "by_method": {"r²SCAN": {"rho_lambda_1e-16_ohm_m2": 11.8, "ballistic_conductance_1e15_S_m2": {"(001)": 0.64, "(110)": 0.634, "(111)": 0.641, "mean over all planes": 0.637}, "area_of_both_spins_per_A2": 26.0, "mean_speed_1e5_m_s": 10.9, "states_per_eV_and_atom": 0.24}, "PBEsol": {"rho_lambda_1e-16_ohm_m2": 11.7, "ballistic_conductance_1e15_S_m2": {"(001)": 0.645, "(110)": 0.641, "(111)": 0.646, "mean over all planes": 0.643}, "area_of_both_spins_per_A2": 26.2, "mean_speed_1e5_m_s": 10.5, "states_per_eV_and_atom": 0.244}, "RPBE": {"rho_lambda_1e-16_ohm_m2": 13.1, "ballistic_conductance_1e15_S_m2": {"(001)": 0.569, "(110)": 0.573, "(111)": 0.579, "mean over all planes": 0.573}, "area_of_both_spins_per_A2": 23.4, "mean_speed_1e5_m_s": 9.66, "states_per_eV_and_atom": 0.264}, "r²SCAN with spin–orbit coupling": {"rho_lambda_1e-16_ohm_m2": 11.8, "ballistic_conductance_1e15_S_m2": {"(001)": 0.636, "(110)": 0.631, "(111)": 0.639, "mean over all planes": 0.635}, "area_of_both_spins_per_A2": 25.9, "mean_speed_1e5_m_s": 10.9, "states_per_eV_and_atom": 0.24}, "LAK": {"rho_lambda_1e-16_ohm_m2": 11.6, "ballistic_conductance_1e15_S_m2": {"(001)": 0.652, "(110)": 0.642, "(111)": 0.65, "mean over all planes": 0.647}, "area_of_both_spins_per_A2": 26.4, "mean_speed_1e5_m_s": 11.1, "states_per_eV_and_atom": 0.24}, "TASK": {"rho_lambda_1e-16_ohm_m2": 11.7, "ballistic_conductance_1e15_S_m2": {"(001)": 0.648, "(110)": 0.639, "(111)": 0.647, "mean over all planes": 0.643}, "area_of_both_spins_per_A2": 26.2, "mean_speed_1e5_m_s": 11.7, "states_per_eV_and_atom": 0.228}, "HSE06": {"rho_lambda_1e-16_ohm_m2": 11.7, "ballistic_conductance_1e15_S_m2": {"(001)": 0.648, "(110)": 0.64, "(111)": 0.647, "mean over all planes": 0.644}, "area_of_both_spins_per_A2": 26.2, "mean_speed_1e5_m_s": 12.3, "states_per_eV_and_atom": 0.216}}, "mean_rho_lambda": {"range_across_methods_as_percent_of_their_mean": 13.0, "over_copper's_in_the_same_functional": {"r²SCAN": 1.79, "PBEsol": 1.79, "RPBE": 1.89, "r²SCAN with spin–orbit coupling": 1.79, "LAK": 1.76, "TASK": 1.77, "HSE06": 1.77}}, "sheets_in_r²SCAN_at_0_K_with_at_least_1_percent_of_the_area": [{"copies": 1, "form": "open", "percent_of_the_area": 56.0, "mean_speed_1e5_m_s": 10.0}, {"copies": 1, "form": "open", "percent_of_the_area": 38.0, "mean_speed_1e5_m_s": 12.3}, {"copies": 1, "form": "closed, around holes", "percent_of_the_area": 5.8, "mean_speed_1e5_m_s": 10.2}], "percent_of_the_projected_states_within_0.1_eV_of_the_Fermi_level_in_r²SCAN": {"Li s": 2, "Li p": 2, "Ag s": 10, "Ag p": 7, "Ag d": 15, "Ge s": 6, "Ge p": 58}, "notes_on_the_results": {"doubts": ["In r²SCAN and r²SCAN with spin–orbit coupling the program warned that its phonons hadn't converged with their meshes."]}, "run_times": ["r²SCAN relaxation of the crystal, with a search for lower electronic states, in the DFT code (4 atoms): 26 s on 32 vCPUs (Intel Xeon).", "PBEsol relaxation of the crystal, with a search for lower electronic states, in the DFT code (4 atoms): 18 s on 32 vCPUs (Intel Xeon).", "RPBE relaxation of the crystal, with a search for lower electronic states, in the DFT code (4 atoms): 21 s on 32 vCPUs (Intel Xeon).", "r²SCAN Fermi surface, in the DFT code (4 atoms): 12 s on 16 vCPUs (Intel Xeon 6975P-C).", "PBEsol Fermi surface, in the DFT code (4 atoms): 13 s on 16 vCPUs (Intel Xeon).", "RPBE Fermi surface, in the DFT code (4 atoms): 16 s on 16 vCPUs (Intel Xeon).", "r²SCAN with spin–orbit coupling Fermi surface, in the DFT code (4 atoms): 11 s on 16 vCPUs (AMD EPYC).", "LAK Fermi surface, in the DFT code (4 atoms): 11 s on 16 vCPUs (Intel Xeon).", "TASK Fermi surface, in the DFT code (4 atoms): 14 s on 16 vCPUs (Intel Xeon Platinum 8259CL).", "HSE06 Fermi surface, in the DFT code (4 atoms): 22 s on 16 vCPUs (AMD EPYC 9755)."]}